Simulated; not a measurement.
{"formula": "Ac3MgAlS7", "space_group": "P6_3", "property": "orbital make-up of the electronic states", "method": {"name": "r²SCAN, with Löwdin's projections of the states", "program": "our DFT code", "known_error": "In our tests on 61 crystals, our DFT code and VASP agreed within 0.05 eV on a centre and 1 point on a share nine times in ten, but another choice of orbitals often changes a share by 10 to 60% of itself, and typically moves a centre by 0.1 eV, or by 0.3 for an early metal's d and 0.7 for a metal's p."}, "notes": ["Our DFT code projects the states on free atoms' orbitals, made orthogonal by Löwdin's method, and our own script averages over energy, so counts and shares are approximate.", "A shell's centre is the mean energy of the middle 80% of its filled states, over all its element's atoms, and its marks are the means around their 10% and 90% points. Its count includes its share of the bonds, so a formally empty shell has one too.", "Energies are from the valence-band top, and states are counted down to −12 eV, or −17 for Al 3p, Ac 6d and S 3p. A shell may have gaps between its marks, so its centre is a mean and needn't be a level. Weight in a distant band can pull a mark far out, and the centre too.", "The shares of the highest filled and the lowest empty state are means over any states that are degenerate with them. Those within 0.3 eV can differ, since a flatter band nearby can outweigh that state.", "The rest of the states lies in shells that aren't named, such as most elements' outer s, or in no orbital, as between the atoms. Most metals' empty p shells aren't projected on, so their neighbours' counts and shares take in part of that weight.", "The d shell of Ac is wide enough to take in part of the neighbours' states, so its weight in the filled states can be too high.", "The f shell of Ac is empty in the free atom, so its count is mixed in from other states, and its weight in the filled states depends much on the projection.", "r²SCAN puts the empty f levels of Ac too low, so their share of the lowest empty states can be too high.", "The values leave out spin–orbit coupling.", "The remaining notes are on the crystal's structure and ground state.", "The gap in r²SCAN is typically 20 to 30% too narrow, by our tests."], "values": {"filled_shells": {"Al 3p": {"electrons_per_atom": 1.6, "centre_eV": null, "lower_mark_eV": null, "upper_mark_eV": -1.8}, "Ac 6d": {"electrons_per_atom": 1.7, "centre_eV": null, "lower_mark_eV": null, "upper_mark_eV": -0.9}, "Ac 5f": {"electrons_per_atom": 0.5, "centre_eV": -2.79, "lower_mark_eV": -11.2, "upper_mark_eV": -0.6}, "S 3p": {"electrons_per_atom": 4.8, "centre_eV": -1.7, "lower_mark_eV": -3.5, "upper_mark_eV": -0.5}}, "shares_within_0.3_eV_of_the_valence_band_top_percent": {"S 3p": 92, "Ac 5f": 3, "Ac 6d": 2, "the rest": 3}, "shares_within_0.3_eV_of_the_conduction_band_bottom_percent": {"Ac 6d": 75, "Ac 5f": 6, "S 3p": 5, "Al 3p": 2, "the rest": 12}, "shares_of_the_highest_filled_state_percent": {"S 3p": 95, "Ac 5f": 2, "Ac 6d": 1, "the rest": 2}, "shares_of_the_lowest_empty_state_percent": {"Ac 6d": 77, "Ac 5f": 6, "S 3p": 3, "Al 3p": 2, "the rest": 12}}, "structure": {"cell": {"a": 10.641, "c": 6.103}, "sites": [["Mg", "2a", 0, 0, 0], ["Al", "2b", "1/3", "2/3", 0.1517], ["Ac", "6c", 0.131, 0.3741, 0.7304], ["S", "2b", "1/3", "2/3", 0.5149], ["S", "6c", 0.0795, 0.2276, 0.2541], ["S", "6c", 0.1106, 0.5911, 0.0113]], "relaxed_in": "r²SCAN", "starting_structure": "a guess, made by putting other elements into another crystal's structure, and relaxing or resizing it with learned potentials"}, "ground_state": {"method": "r²SCAN", "program": "our DFT code", "energy_above_hull_meV_per_atom": 0, "magnetic_order": "none"}, "notes_on_the_results": {"notes": ["Part of Al 3p lies far down, among the s bands, which pull its lower mark down to −12.7 eV, and can pull its centre too, which comes out at −5.93 eV, so neither is given as a value.", "Part of Ac 6d lies far down, among the s bands, which pull its lower mark down to −11.6 eV, and can pull its centre too, which comes out at −3.69 eV, so neither is given as a value."]}, "run_times": {"this_property": ["Our DFT code, r²SCAN single point with density of states (24 atoms, 36 k-points, 324-point k-mesh for the density of states): 2.4 min on 16 vCPUs (Intel Xeon)."]}}